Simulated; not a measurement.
{"title": "Ordered monolayers of R–SiMe₂(NMe₂) (R = octadecyl) on hydroxylated rutile SnO₂(110), with 4.7 terminal OH and 4.7 bridging OH per nm²", "method": "Plane-wave PAW DFT in VASP 6.6.1, at 0 K with no vibrations. rev-vdW-DF2 relaxed the structures, and r²SCAN+rVV10, optB88-vdW and BEEF-vdW are single points on those. The three vdW-DFs use VASP's recommended PAW datasets at 500 eV, and r²SCAN+rVV10 harder ones at 600 eV. The single points have real-space projectors, a dipole correction and on a metal a finer mesh of k-points than the relaxations. Smearing is Gaussian, of 0.15 eV on a metal and otherwise 0.03, and energies are extrapolated to none. At each density, rigid molecules with extended chains were packed from random starts, the learned potential PET-MAD-S with D3 relaxed and varied the best of those, and DFT relaxed the lowest few. The free molecule is the lowest of up to four conformers, with its chain extended.", "known_errors": "This kind of calculation missed our marks against measured monolayers, each of which was compared at its measured density, or else at the one with the lowest energy per molecule. For 33 layers the change of work function was off by 0.5 to 0.6 eV (69 to 87%, by the functional), mostly too negative, which is about as poor as guessing one value. Only 8 of those were measured from a clean face, and there rev-vdW-DF2 was off by 0.4 eV (56%). The tilts of 22 were off by 23° (109%), mostly too large. The thicknesses of 13 were off by 18%, and the densities of 18 by 19%, both mostly too small. The energies are unchecked. A second, harder search of 55 random layers found a packing over 0.1 eV lower for 3 of them, by up to 0.3 eV (16%). It moved their changes of work function, which depend strongly on the packing, by about 0.14 eV (12%) on average, and by up to 1.6 eV. Finer k-points moved 16 layers' energies by at most 0.02 eV (0.3% on average). The layer is a perfect crystal with at most three molecules in its cell, on a flat face. So small a cell can space the heads unevenly, which overstates a layer's crowding. A real layer has disordered chains, domains and pinholes, and may rebuild the face, as thiolates do on Cu, Ag and Au by binding adatoms. The search started from the stated form of the head, with acidic protons free to move, so another form may be lower. No barrier to forming the layer, or to its falling apart, was calculated. The energies leave out the entropy that a gas loses on binding, and any solvent, so they don't by themselves say which density forms. ", "face": {"name": "hydroxylated rutile SnO₂(110), with 4.7 terminal OH and 4.7 bridging OH per nm²", "made": "The slab was cut from the bulk crystal, with 4 trilayers, of which the lowest 2 are held. Water was split on it, at places that were sought with the learned potential PET-MAD and ranked in r²SCAN+rVV10. Its back has the same ending, which is held too. It keeps the lattice constants of r²SCAN+rVV10, and was relaxed again in each layer's own cell.", "caveat": "Binding on this face changes with the number of layers. On the bare slab, split water is bound about 0.1 eV (6%) more weakly than with five or six."}, "molecule": {"formula": "C₂₂H₄₉NSi", "smiles": "CN(C)[Si](C)(C)CCCCCCCCCCCCCCCCCC", "R": "octadecyl"}, "equation": "O–H* + R–SiMe₂(NMe₂) → O–SiMe₂R* + HNMe₂", "notation": "* marks what is on the face, and a negative energy is downhill from the clean face and the gas. A tilt is from the face's normal, and the thickness runs from the clean face's highest atom to each molecule's highest, both other than H, and is averaged over the cell's molecules. The change of work function is that of the vacuum level over the face, against that under the slab. It leaves out band bending.", "layers": [{"molecules_per_nm²": 3.11, "area_per_molecule_Å²": 32.2, "molecules_in_the_cell": 2, "k_points": "2×3", "energy_of_the_equation_per_molecule_eV": {"rev-vdW-DF2": -1.62, "r²SCAN+rVV10": -1.73, "optB88-vdW": -2.37, "BEEF-vdW": -1.22}, "energy_per_area_in_rev-vdW-DF2_eV_per_nm²": -5.0, "change_of_work_function_eV": {"rev-vdW-DF2": -0.46, "r²SCAN+rVV10": -0.42, "optB88-vdW": -0.46, "BEEF-vdW": -0.45}, "tilt_of_each_tail_degrees": [56, 54], "thickness_Å": 15.4, "gauche_bonds_within_the_cell's_tails": 1, "each_molecule's_bonds_to_the_face_Å": ["Si–O 1.74", "Si–O 1.70"], "packings_relaxed_with_the_potential": 80, "DFT's_other_packings_above_it_eV_per_molecule": [0.14, 0.14]}, {"molecules_per_nm²": 2.33, "area_per_molecule_Å²": 42.9, "molecules_in_the_cell": 1, "k_points": "3×3", "energy_of_the_equation_per_molecule_eV": {"rev-vdW-DF2": -1.96, "r²SCAN+rVV10": -2.02, "optB88-vdW": -2.69, "BEEF-vdW": -1.67}, "energy_per_area_in_rev-vdW-DF2_eV_per_nm²": -4.6, "change_of_work_function_eV": {"rev-vdW-DF2": -0.22, "r²SCAN+rVV10": -0.19, "optB88-vdW": -0.22, "BEEF-vdW": -0.21}, "tilt_of_each_tail_degrees": [65], "thickness_Å": 11.9, "gauche_bonds_within_the_cell's_tails": 0, "each_molecule's_bonds_to_the_face_Å": ["Si–O 1.70"], "packings_relaxed_with_the_potential": 80, "DFT's_other_packings_above_it_eV_per_molecule": [0.0, 0.04]}], "between_the_densities": {"molecules_per_nm²_with_the_lowest_energy_per_molecule": {"rev-vdW-DF2": 2.33, "r²SCAN+rVV10": 2.33, "optB88-vdW": 2.33, "BEEF-vdW": 2.33}, "one_density_is_within_0.05_eV_of_the_lowest_in_every_method": true, "energy_of_each_added_molecule_eV": {"from 2.33 to 3.11 per nm²": {"rev-vdW-DF2": -0.6, "r²SCAN+rVV10": -0.9, "optB88-vdW": -1.4, "BEEF-vdW": 0.1}}, "note": "An added molecule's energy is a small difference between two layers, which magnifies their errors several times."}, "structure_of_one_layer": {"molecules_per_nm²": 2.33, "cell_Å": [[-6.466, 3.666, 0.0], [-5.242, -3.666, 0.0], [0.0, 0.0, 60.0]], "atoms_Å": ["O -8.79 1.29 1.44 held", "H -8.26 1.98 1.00 held", "O -4.61 1.01 2.10 held", "H -5.14 1.76 1.69 held", "O -4.66 -1.71 3.24 held", "Sn -3.21 1.79 3.46 held", "Sn -9.05 1.78 3.39 held", "O -9.61 -0.20 3.63 held", "O -7.07 -1.06 4.74 held", "O -2.67 -1.76 5.45 held", "Sn -7.16 -0.93 6.80 held", "O -9.22 -0.77 6.71 held", "O -2.48 0.76 6.85 held", "Sn -7.77 2.74 6.74 held", "O -9.05 1.78 8.05 held", "O -7.23 -0.84 8.88", "Sn -8.50 -1.81 10.21", "O -2.08 0.18 10.04", "O -9.68 -0.12 10.24", "Sn -2.64 -1.80 10.13", "O -7.11 -0.98 11.52", "O -2.75 -1.65 12.21", "O -6.65 1.15 13.37", "Sn -7.23 -0.83 13.58", "Sn -3.98 -2.67 13.51", "O -2.54 0.82 13.80", "O -9.03 1.74 14.88", "H -8.49 0.93 15.26", "O -7.67 -0.40 15.53", "H -8.39 -1.04 15.79", "O -6.17 3.13 1.44 held", "H -10.88 0.14 1.00 held", "O -7.24 -0.82 2.10 held", "H -7.76 -0.08 1.69 held", "O -2.04 0.12 3.24 held", "Sn -5.83 -0.04 3.46 held", "Sn -6.43 3.61 3.39 held", "O -6.99 1.63 3.63 held", "O -4.45 0.78 4.74 held", "O -5.29 -3.59 5.45 held", "Sn -4.54 0.90 6.80 held", "O -6.59 1.06 6.71 held", "O -5.10 -1.07 6.85 held", "Sn -10.39 0.91 6.74 held", "O -6.43 3.61 8.05 held", "O -4.60 1.00 8.87", "Sn -5.87 0.02 10.20", "O -4.70 -1.66 10.05", "O -7.05 1.71 10.26", "Sn -5.27 -3.63 10.13", "O -4.50 0.83 11.53", "O -5.39 -3.46 12.22", "O -9.30 -0.70 13.25", "Sn -4.61 1.01 13.64", "Sn -1.36 -0.84 13.53", "O -5.16 -1.00 13.81", "O -6.42 3.62 14.90", "H -5.86 2.88 15.32", "O -4.79 1.62 15.62", "Si -5.01 1.00 17.18", "C -4.75 -0.85 17.17", "C -6.69 1.57 17.79", "C -3.75 1.77 18.39", "C -2.45 0.99 18.64", "C -1.62 1.60 19.77", "C -0.31 0.86 20.05", "C 0.63 1.62 20.99", "C 2.02 0.99 21.09", "C 2.95 1.72 22.07", "C 4.36 1.13 22.13", "C 5.28 1.84 23.12", "C 6.69 1.26 23.16", "C 7.61 1.97 24.16", "C 9.02 1.39 24.22", "C 9.92 2.10 25.23", "C 11.33 1.51 25.31", "C 12.23 2.22 26.33", "C 13.64 1.63 26.42", "C 14.55 2.37 27.40", "C 15.95 1.78 27.47", "H -3.79 -1.09 16.69", "H -5.56 -1.37 16.64", "H -4.71 -1.21 18.21", "H -6.83 2.65 17.63", "H -6.77 1.40 18.88", "H -7.51 1.03 17.30", "H -4.31 1.85 19.34", "H -3.52 2.81 18.10", "H -2.68 -0.06 18.89", "H -1.85 0.95 17.72", "H -1.39 2.65 19.52", "H -2.23 1.64 20.69", "H -0.53 -0.14 20.47", "H 0.22 0.67 19.10", "H 0.17 1.68 22.00", "H 0.73 2.67 20.65", "H 1.94 -0.07 21.38", "H 2.49 0.99 20.08", "H 3.00 2.79 21.80", "H 2.50 1.69 23.09", "H 4.81 1.17 21.12", "H 4.30 0.06 22.39", "H 4.83 1.80 24.13", "H 5.33 2.92 22.87", "H 7.14 1.31 22.15", "H 6.64 0.18 23.42", "H 7.66 3.05 23.91", "H 7.15 1.92 25.17", "H 9.48 1.44 23.21", "H 8.96 0.31 24.47", "H 9.45 2.06 26.23", "H 9.99 3.18 24.97", "H 11.27 0.44 25.56", "H 11.81 1.56 24.31", "H 12.29 3.30 26.08", "H 11.75 2.18 27.33", "H 13.57 0.56 26.70", "H 14.10 1.65 25.41", "H 14.08 2.35 28.41", "H 14.61 3.43 27.11", "H 16.60 2.33 28.18", "H 16.45 1.80 26.49", "H 15.93 0.73 27.80"]}, "run_times": ["rev-vdW-DF2 relaxation of a molecule in VASP, with the learned potential PET-MAD-S choosing the steps, 4 runs (73 atoms): 922 to 1,133 s each on 32 vCPUs (AMD EPYC, Intel Xeon).", "single points of a molecule in VASP, in rev-vdW-DF2, optB88-vdW, BEEF-vdW (73 atoms): 814 s on 32 vCPUs (AMD EPYC).", "single points of a molecule in VASP, in r²SCAN+rVV10 (73 atoms): 543 s on 32 vCPUs (AMD EPYC).", "rev-vdW-DF2 relaxation of a molecule in VASP, with the learned potential PET-MAD-S choosing the steps (10 atoms): 458 s on 8 vCPUs (AMD EPYC).", "single points of a molecule in VASP, in rev-vdW-DF2, optB88-vdW, BEEF-vdW (10 atoms): 708 s on 8 vCPUs (AMD EPYC).", "single points of a molecule in VASP, in r²SCAN+rVV10 (10 atoms): 599 s on 8 vCPUs (AMD EPYC).", "search over packings with the learned potential PET-MAD-S and D3 (216 atoms): 2,596 s on 32 vCPUs (Intel Xeon).", "rev-vdW-DF2 relaxation in VASP, with the learned potential PET-MAD-S choosing the steps, 12 runs (60 to 216 atoms): 502 to 3,192 s each on 32 vCPUs (AMD EPYC, Intel Xeon).", "single points in VASP, in rev-vdW-DF2, optB88-vdW, BEEF-vdW, 4 runs (60 to 216 atoms): 1,118 to 2,405 s each on 32 vCPUs (AMD EPYC, Intel Xeon).", "single points in VASP, in r²SCAN+rVV10, 4 runs (60 to 216 atoms): 1,954 to 5,668 s each on 32 vCPUs (AMD EPYC).", "single points in VASP, in rev-vdW-DF2, with spin, 2 runs (123 to 216 atoms): 980 to 2,010 s each on 32 vCPUs (AMD EPYC, Intel Xeon).", "search over packings with the learned potential PET-MAD-S and D3 (123 atoms): 695 s on 16 vCPUs (Intel Xeon)."]}